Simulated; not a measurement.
{"formula": "Zr2Rh5Pt", "space_group": "Pbam", "property": "orbital make-up of the electronic states", "method": {"name": "r²SCAN, with Löwdin's projections of the states", "program": "our DFT code", "known_error": "In our tests on 61 crystals, our DFT code and VASP agreed within 0.05 eV on a centre and 1 point on a share nine times in ten, but another choice of orbitals often changes a share by 10 to 60% of itself, and typically moves a centre by 0.1 eV, or by 0.3 for an early metal's d and 0.7 for a metal's p."}, "notes": ["Our DFT code projects the states on free atoms' orbitals, made orthogonal by Löwdin's method, and our own script averages over energy, so counts and shares are approximate.", "A shell's centre is the mean energy of the middle 80% of its filled states, over all its element's atoms, and its marks are the means around their 10% and 90% points. Its count includes its share of the bonds, so a formally empty shell has one too.", "Energies are from the Fermi level, and states are counted down to −12 eV, or −17 for Zr 4d. A shell may have gaps between its marks, so its centre is a mean and needn't be a level. Weight in a distant band can pull a mark far out, and the centre too.", "Densities of states are of both spins, and are converged to about 5%, except beside narrow peaks and in dips. Those at the Fermi level are averaged over about 0.1 eV, so beside a steep edge they take in its tail.", "The rest of the states lies in shells that aren't named, such as most elements' outer s, or in no orbital, as between the atoms. Most metals' empty p shells aren't projected on, so their neighbours' counts and shares take in part of that weight.", "These states are calculated without spin–orbit coupling, which would split Pt 5d."], "values": {"filled_shells": {"Zr 4d": {"electrons_per_atom": 2.9, "centre_eV": -2.98, "lower_mark_eV": -5.2, "upper_mark_eV": -0.6}, "Rh 4d": {"electrons_per_atom": 8.2, "centre_eV": -2.62, "lower_mark_eV": -4.7, "upper_mark_eV": -0.8}, "Pt 5d": {"electrons_per_atom": 8.8, "centre_eV": -3.76, "lower_mark_eV": -5.2, "upper_mark_eV": -1.4}}, "states_at_the_fermi_level_per_eV_per_atom": 0.64, "mean_states_per_eV_per_atom_in_ranges_from_the_fermi_level": {"−1.5 to 0 eV": 1.16, "−0.3 to 0 eV": 0.75, "0 to 0.3 eV": 0.67, "0 to 1.5 eV": 0.4}, "shares_at_the_fermi_level_percent": {"Rh 4d": 61, "Zr 4d": 16, "Pt 5d": 6, "the rest": 17}, "states_at_the_fermi_level_per_eV_per_atom_of_its_element": {"Zr 4d": 0.4, "Rh 4d": 0.63, "Pt 5d": 0.33}}, "structure": {"cell": {"a": 5.562, "b": 11.133, "c": 3.959}, "sites": [["Zr", "4g", 0.2428, 0.1275, 0], ["Rh", "2b", 0, 0, 0.5], ["Rh", "4g", 0.2475, 0.3747, 0], ["Rh", "4h", 0.0044, 0.7505, 0.5], ["Pt", "2d", 0, 0.5, 0.5]], "relaxed_in": "r²SCAN", "starting_structure": "a guess, made by putting other elements into another crystal's structure, and relaxing or resizing it with learned potentials"}, "ground_state": {"method": "r²SCAN", "program": "our DFT code", "energy_above_hull_meV_per_atom": 0, "magnetic_order": "none"}, "notes_on_the_results": {"notes": ["Within 1.5 eV of the Fermi level the density of states, per eV and atom and averaged over about 0.1 eV, is highest (1.93) at −1.35 eV. Within 1.5 eV of the Fermi level it is lowest (0.029) at +1.45 eV."]}, "run_times": {"this_property": ["Our DFT code, r²SCAN single point with density of states (16 atoms, 252 k-points, 1,224-point k-mesh for the density of states): 43 s on 16 vCPUs (AMD EPYC)."]}}